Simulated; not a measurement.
{"series": "Guests on As's site in Ga7AlAs8 (F-43m)", "what_changes": "the guest", "about": "These values are gathered from the members' own records, and the series may have further members that aren't given here. A pair of members is compared in the methods that have both. The methods disagree on it if two put it in opposite orders, each by more than any stated margin, and it's otherwise too close to tell if one is within that margin. Signs are counted likewise. A percentage is null where the mean size is within the margin. Agreement between methods doesn't show that they're right.", "quantities": [{"quantity": "the donor level, at which it stops being positive, in eV below the conduction-band bottom", "methods_and_checks": ["Each member is one guest atom in a supercell at one k-point, corrected for the cell's size, and usually by a larger cell in r²SCAN, which in narrow gaps has four. With VASP its structures were searched for in PBEsol and relaxed in r²SCAN, with rVV10 where that is named. The hybrids HSE06 and DD-RSH-CAM, in our DFT code, start mainly from those and from each other's, and r²SCAN's levels are set against HSE06's band edges, so the three aren't independent. Spin–orbit coupling is left out. Where an element has several sites, members may be on different ones. A value that isn't settled is left out, and the members' own records have further doubts. On 104 measured levels r²SCAN was 14% of the gap off on average, which passed our mark. It missed on 3d metals on a site and in Ge. On 105 measured levels HSE06 was 13% of the gap off on average, which passed our mark. It missed on 3d metals on a site, on interstitials and in Ge. On 98 measured levels DD-RSH-CAM was 16% of the gap off on average, which passed our mark. It missed on 3d metals on a site, on interstitials, in Ge, on single acceptors, on interstitial hydrogen and on 3d metals. The tests of the method as it's run here weren't blind: the calculation, and our rules for which values count, were refined after results on those cases had been seen, though nothing was fitted to them. In earlier blind tests against measurement, all three passed our mark on hydrogen and missed it on single donors, and r²SCAN passed it on 3d metals and missed it on single acceptors. A level in the gap is never negative, so the tally of signs says nothing here."], "members": [{"member": "H", "note": "It is (+2/0) in each method.", "r²SCAN": 0.93, "HSE06": 0.85, "DD-RSH-CAM": 1.12}, {"member": "B", "note": "None is counted, though there may be one, in r²SCAN. It isn't settled in HSE06 and DD-RSH-CAM."}, {"member": "C", "note": "None was found in each method."}, {"member": "N", "note": "None was found in each method."}, {"member": "O", "note": "It is (+1/−1) in each method.", "r²SCAN": 0.59, "HSE06": 0.52, "DD-RSH-CAM": 0.76}, {"member": "F", "note": "It is (+2/0) in each method.", "r²SCAN": 0.92, "HSE06": 0.83, "DD-RSH-CAM": 1.12}, {"member": "Si", "note": "None was found in each method."}, {"member": "P", "note": "None was found in each method."}, {"member": "S", "note": "A hydrogen-like model gives it in each method.", "r²SCAN": 0.01, "HSE06": 0.0, "DD-RSH-CAM": 0.0}, {"member": "Cl", "note": "It is (+2/0) in each method.", "r²SCAN": 0.39, "HSE06": 0.34, "DD-RSH-CAM": 0.57}, {"member": "Ge", "note": "None was found in each method."}, {"member": "Se", "note": "A hydrogen-like model gives it in each method.", "r²SCAN": 0.01, "HSE06": 0.0, "DD-RSH-CAM": 0.0}, {"member": "Br", "note": "A hydrogen-like model gives it in r²SCAN. It isn't settled in HSE06 and DD-RSH-CAM.", "r²SCAN": 0.01}, {"member": "Sn", "note": "None was found in r²SCAN. None is counted, though there may be one, in HSE06 and DD-RSH-CAM."}, {"member": "Sb", "note": "None was found in each method."}, {"member": "Te", "note": "A hydrogen-like model gives it in each method.", "r²SCAN": 0.01, "HSE06": 0.0, "DD-RSH-CAM": 0.0}, {"member": "I", "note": "It is (+2/0) in each method.", "r²SCAN": 0.15, "HSE06": 0.06, "DD-RSH-CAM": 0.27}, {"member": "Bi", "note": "None was found in each method."}], "agreement": {"margin": 0.05, "all methods": {"on_each_member's_sign": {"agree": 5, "disagree": 0, "too_close_to_tell": 3}, "on_each_pair's_order": {"agree": 24, "disagree": 0, "too_close_to_tell": 4}}, "HSE06 against r²SCAN": {"on_each_member's_sign": {"agree": 5, "disagree": 0, "too_close_to_tell": 3}, "on_each_pair's_order": {"agree": 24, "disagree": 0, "too_close_to_tell": 4}, "mean_difference": -0.0513, "mean_absolute_difference_as_percent_of_the_mean_size": 13.6, "mean_absolute_difference_in_changes_between_members_as_percent_of_their_mean_size": 9.2}, "DD-RSH-CAM against r²SCAN": {"on_each_member's_sign": {"agree": 5, "disagree": 0, "too_close_to_tell": 3}, "on_each_pair's_order": {"agree": 24, "disagree": 0, "too_close_to_tell": 4}, "mean_difference": 0.104, "mean_absolute_difference_as_percent_of_the_mean_size": 29.6, "mean_absolute_difference_in_changes_between_members_as_percent_of_their_mean_size": 23.8}}}, {"quantity": "the acceptor level, at which it turns negative, in eV above the valence-band top", "methods_and_checks": ["Each member is one guest atom in a supercell at one k-point, corrected for the cell's size, and usually by a larger cell in r²SCAN, which in narrow gaps has four. With VASP its structures were searched for in PBEsol and relaxed in r²SCAN, with rVV10 where that is named. The hybrids HSE06 and DD-RSH-CAM, in our DFT code, start mainly from those and from each other's, and r²SCAN's levels are set against HSE06's band edges, so the three aren't independent. Spin–orbit coupling is left out. Where an element has several sites, members may be on different ones. A value that isn't settled is left out, and the members' own records have further doubts. On 104 measured levels r²SCAN was 14% of the gap off on average, which passed our mark. It missed on 3d metals on a site and in Ge. On 105 measured levels HSE06 was 13% of the gap off on average, which passed our mark. It missed on 3d metals on a site, on interstitials and in Ge. On 98 measured levels DD-RSH-CAM was 16% of the gap off on average, which passed our mark. It missed on 3d metals on a site, on interstitials, in Ge, on single acceptors, on interstitial hydrogen and on 3d metals. The tests of the method as it's run here weren't blind: the calculation, and our rules for which values count, were refined after results on those cases had been seen, though nothing was fitted to them. In earlier blind tests against measurement, all three passed our mark on hydrogen and missed it on single donors, and r²SCAN passed it on 3d metals and missed it on single acceptors. A level in the gap is never negative, so the tally of signs says nothing here."], "members": [{"member": "H", "note": "It is (0/−2) in each method.", "r²SCAN": 1.09, "HSE06": 1.13, "DD-RSH-CAM": 1.16}, {"member": "B", "note": "It is (0/−2) in r²SCAN. It isn't settled in HSE06 and DD-RSH-CAM.", "r²SCAN": 0.24}, {"member": "C", "note": "A hydrogen-like model gives it in each method.", "r²SCAN": 0.04, "HSE06": 0.04, "DD-RSH-CAM": 0.04}, {"member": "N", "note": "None was found in each method."}, {"member": "O", "note": "It is (+1/−1) in each method.", "r²SCAN": 0.89, "HSE06": 0.96, "DD-RSH-CAM": 0.94}, {"member": "F", "note": "None is counted, though there may be one, in each method."}, {"member": "Si", "note": "A hydrogen-like model gives it in r²SCAN. A spread carrier makes it less sure in HSE06 and DD-RSH-CAM.", "r²SCAN": 0.04, "HSE06": 0.12, "DD-RSH-CAM": 0.2}, {"member": "P", "note": "None was found in each method."}, {"member": "S", "note": "None was found in each method."}, {"member": "Cl", "note": "None is counted, though there may be one, in each method."}, {"member": "Ge", "note": "A hydrogen-like model gives it in r²SCAN. A spread carrier makes it less sure in HSE06 and DD-RSH-CAM.", "r²SCAN": 0.04, "HSE06": 0.18, "DD-RSH-CAM": 0.25}, {"member": "Se", "note": "None is counted, though there may be one, in each method."}, {"member": "Br", "note": "None is counted, though there may be one, in each method."}, {"member": "Sn", "note": "A spread carrier makes it less sure in HSE06 and DD-RSH-CAM.", "r²SCAN": 0.3, "HSE06": 0.42, "DD-RSH-CAM": 0.5}, {"member": "Sb", "note": "None was found in each method."}, {"member": "Te", "note": "None is counted, though there may be one, in each method."}, {"member": "I", "note": "None is counted, though there may be one, in each method."}, {"member": "Bi", "note": "None was found in each method."}], "agreement": {"margin": 0.05, "all methods": {"on_each_member's_sign": {"agree": 3, "disagree": 0, "too_close_to_tell": 3}, "on_each_pair's_order": {"agree": 12, "disagree": 0, "too_close_to_tell": 3}}, "HSE06 against r²SCAN": {"on_each_member's_sign": {"agree": 3, "disagree": 0, "too_close_to_tell": 3}, "on_each_pair's_order": {"agree": 12, "disagree": 0, "too_close_to_tell": 3}, "mean_difference": 0.075, "mean_absolute_difference_as_percent_of_the_mean_size": 18.7, "mean_absolute_difference_in_changes_between_members_as_percent_of_their_mean_size": 11.8}, "DD-RSH-CAM against r²SCAN": {"on_each_member's_sign": {"agree": 3, "disagree": 0, "too_close_to_tell": 3}, "on_each_pair's_order": {"agree": 12, "disagree": 0, "too_close_to_tell": 3}, "mean_difference": 0.115, "mean_absolute_difference_as_percent_of_the_mean_size": 28.7, "mean_absolute_difference_in_changes_between_members_as_percent_of_their_mean_size": 19.7}}}, {"quantity": "formation energy from the elements at 0 K, with the Fermi level in mid-gap, in eV", "methods_and_checks": ["The guest comes from its element at 0 K, and any atom that it replaces returns to its own, so no compound limits their chemical potentials. The Fermi level is in the middle of HSE06's gap, and each method has its own lowest charge there. The elements have r²SCAN's structures and magnetic orders in each method, but for weak moments and moves worth under 0.05 eV, and any change that r²SCAN found in a larger supercell is added in each. Unless it's noted otherwise, the r²SCAN and rev-vdW-DF2 values are VASP's, shifted by our DFT code's difference from it on single points in r²SCAN. The HSE06 value comes from the same code and supercells as its levels, with no dispersion forces. The rev-vdW-DF2 value comes from single points in VASP on r²SCAN's structures and spins, at each charge within 0.5 eV of the lowest in r²SCAN. HSE06's and rev-vdW-DF2's formation energies haven't been checked against measurements."], "members": [{"member": "H", "r²SCAN": 3.34, "HSE06": 3.35, "rev-vdW-DF2": 2.75}, {"member": "B", "r²SCAN": 2.36, "rev-vdW-DF2": 1.91}, {"member": "C", "r²SCAN": 2.23, "HSE06": 2.35, "rev-vdW-DF2": 1.78}, {"member": "N", "r²SCAN": 1.04, "HSE06": 1.21, "rev-vdW-DF2": 0.52}, {"member": "O", "r²SCAN": -0.79, "HSE06": -0.68, "rev-vdW-DF2": -1.21}, {"member": "F", "r²SCAN": -1.27, "HSE06": -1.12, "rev-vdW-DF2": -1.71}, {"member": "Si", "r²SCAN": 1.19, "HSE06": 1.28, "rev-vdW-DF2": 1.0}, {"member": "P", "r²SCAN": -0.13, "HSE06": -0.13, "rev-vdW-DF2": -0.18}, {"member": "S", "r²SCAN": -0.24, "HSE06": -0.27, "rev-vdW-DF2": -0.35}, {"member": "Cl", "r²SCAN": 0.85, "HSE06": 0.91, "rev-vdW-DF2": 0.66}, {"member": "Ge", "r²SCAN": 1.06, "HSE06": 1.16, "rev-vdW-DF2": 0.91}, {"member": "Se", "r²SCAN": -0.15, "HSE06": -0.21, "rev-vdW-DF2": -0.14}, {"member": "Br", "r²SCAN": 1.23, "HSE06": 1.13, "rev-vdW-DF2": 1.15}, {"member": "Sn", "r²SCAN": 1.74, "HSE06": 1.85, "rev-vdW-DF2": 1.58}, {"member": "Sb", "r²SCAN": 0.67, "HSE06": 0.68, "rev-vdW-DF2": 0.75}, {"member": "Te", "r²SCAN": 0.46, "HSE06": 0.38, "rev-vdW-DF2": 0.54}, {"member": "I", "r²SCAN": 1.9, "HSE06": 1.77, "rev-vdW-DF2": 1.8}, {"member": "Bi", "r²SCAN": 1.34, "HSE06": 1.33, "rev-vdW-DF2": 1.35}], "agreement": {"margin": 0.1, "all methods": {"on_each_member's_sign": {"agree": 18, "disagree": 0}, "on_each_pair's_order": {"agree": 138, "disagree": 3, "too_close_to_tell": 12}}, "rev-vdW-DF2 against r²SCAN": {"on_each_member's_sign": {"agree": 18, "disagree": 0}, "on_each_pair's_order": {"agree": 143, "disagree": 2, "too_close_to_tell": 8}, "mean_difference": -0.207, "mean_absolute_difference_as_percent_of_the_mean_size": 18.6, "mean_absolute_difference_in_changes_between_members_as_percent_of_their_mean_size": 18.4}, "HSE06 against r²SCAN": {"on_each_member's_sign": {"agree": 17, "disagree": 0}, "on_each_pair's_order": {"agree": 127, "disagree": 0, "too_close_to_tell": 9}, "mean_difference": 0.0306, "mean_absolute_difference_as_percent_of_the_mean_size": 6.8, "mean_absolute_difference_in_changes_between_members_as_percent_of_their_mean_size": 8.2}}}, {"quantity": "its charge with the Fermi level in mid-gap", "methods_and_checks": ["Each member is one guest atom in a supercell at one k-point, corrected for the cell's size, and usually by a larger cell in r²SCAN, which in narrow gaps has four. With VASP its structures were searched for in PBEsol and relaxed in r²SCAN, with rVV10 where that is named. The hybrids HSE06 and DD-RSH-CAM, in our DFT code, start mainly from those and from each other's, and r²SCAN's levels are set against HSE06's band edges, so the three aren't independent. Spin–orbit coupling is left out. Where an element has several sites, members may be on different ones. A value that isn't settled is left out, and the members' own records have further doubts. On 104 measured levels r²SCAN was 14% of the gap off on average, which passed our mark. It missed on 3d metals on a site and in Ge. On 105 measured levels HSE06 was 13% of the gap off on average, which passed our mark. It missed on 3d metals on a site, on interstitials and in Ge. On 98 measured levels DD-RSH-CAM was 16% of the gap off on average, which passed our mark. It missed on 3d metals on a site, on interstitials, in Ge, on single acceptors, on interstitial hydrogen and on 3d metals. The tests of the method as it's run here weren't blind: the calculation, and our rules for which values count, were refined after results on those cases had been seen, though nothing was fitted to them. In earlier blind tests against measurement, all three passed our mark on hydrogen and missed it on single donors, and r²SCAN passed it on 3d metals and missed it on single acceptors. In the tallies, a charge of 0 or two equal charges count as too close to tell."], "members": [{"member": "H", "r²SCAN": 0.0, "HSE06": 0.0, "DD-RSH-CAM": 0.0}, {"member": "B", "r²SCAN": -2.0}, {"member": "C", "r²SCAN": -1.0, "HSE06": -1.0, "DD-RSH-CAM": -1.0}, {"member": "N", "r²SCAN": 0.0, "HSE06": 0.0, "DD-RSH-CAM": 0.0}, {"member": "O", "r²SCAN": 1.0, "HSE06": 1.0, "DD-RSH-CAM": 1.0}, {"member": "F", "r²SCAN": 0.0, "HSE06": 0.0, "DD-RSH-CAM": 0.0}, {"member": "Si", "r²SCAN": -1.0, "HSE06": -1.0, "DD-RSH-CAM": -1.0}, {"member": "P", "r²SCAN": 0.0, "HSE06": 0.0, "DD-RSH-CAM": 0.0}, {"member": "S", "r²SCAN": 1.0, "HSE06": 1.0, "DD-RSH-CAM": 1.0}, {"member": "Cl", "r²SCAN": 2.0, "HSE06": 2.0, "DD-RSH-CAM": 2.0}, {"member": "Ge", "r²SCAN": -1.0, "HSE06": -1.0, "DD-RSH-CAM": -1.0}, {"member": "Se", "r²SCAN": 1.0, "HSE06": 1.0, "DD-RSH-CAM": 1.0}, {"member": "Br", "r²SCAN": 2.0, "HSE06": 2.0, "DD-RSH-CAM": 2.0}, {"member": "Sn", "r²SCAN": -1.0, "HSE06": -1.0, "DD-RSH-CAM": -1.0}, {"member": "Sb", "r²SCAN": 0.0, "HSE06": 0.0, "DD-RSH-CAM": 0.0}, {"member": "Te", "r²SCAN": 1.0, "HSE06": 1.0, "DD-RSH-CAM": 1.0}, {"member": "I", "r²SCAN": 2.0, "HSE06": 2.0, "DD-RSH-CAM": 2.0}, {"member": "Bi", "r²SCAN": 0.0, "HSE06": 0.0, "DD-RSH-CAM": 0.0}], "agreement": {"all methods": {"on_each_member's_sign": {"agree": 11, "disagree": 0, "too_close_to_tell": 6}, "on_each_pair's_order": {"agree": 106, "disagree": 0, "too_close_to_tell": 30}}, "HSE06 against r²SCAN": {"on_each_member's_sign": {"agree": 11, "disagree": 0, "too_close_to_tell": 6}, "on_each_pair's_order": {"agree": 106, "disagree": 0, "too_close_to_tell": 30}, "mean_difference": 0.0, "mean_absolute_difference_as_percent_of_the_mean_size": 0.0, "mean_absolute_difference_in_changes_between_members_as_percent_of_their_mean_size": 0.0}, "DD-RSH-CAM against r²SCAN": {"on_each_member's_sign": {"agree": 11, "disagree": 0, "too_close_to_tell": 6}, "on_each_pair's_order": {"agree": 106, "disagree": 0, "too_close_to_tell": 30}, "mean_difference": 0.0, "mean_absolute_difference_as_percent_of_the_mean_size": 0.0, "mean_absolute_difference_in_changes_between_members_as_percent_of_their_mean_size": 0.0}}}, {"quantity": "the distance from the guest to its nearest atom at that charge, in Å", "methods_and_checks": ["It is VASP's, in the first supercell, after a search in PBEsol, and wasn't checked against measurement. Each functional relaxes from the last one's structure, and stops once it's predicted to gain under 8 meV more (16 in r²SCAN, after its first step), so distances may be a few hundredths of an Å off its own minimum, or still the last one's."], "members": [{"member": "H", "r²SCAN": 1.58}, {"member": "B", "r²SCAN": 2.08}, {"member": "C", "r²SCAN": 2.02}, {"member": "N", "r²SCAN": 1.96}, {"member": "O", "r²SCAN": 1.85}, {"member": "F", "r²SCAN": 1.79}, {"member": "Si", "r²SCAN": 2.37}, {"member": "P", "r²SCAN": 2.38}, {"member": "S", "r²SCAN": 2.4}, {"member": "Cl", "r²SCAN": 2.66}, {"member": "Ge", "r²SCAN": 2.4}, {"member": "Se", "r²SCAN": 2.51}, {"member": "Br", "r²SCAN": 2.71}, {"member": "Sn", "r²SCAN": 2.52}, {"member": "Sb", "r²SCAN": 2.58}, {"member": "Te", "r²SCAN": 2.66}, {"member": "I", "r²SCAN": 2.78}, {"member": "Bi", "r²SCAN": 2.63}]}]}